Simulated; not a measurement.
{"subject": "a clean grain boundary", "material": "IrAl (CsCl type)", "boundary": "Σ51 (551)[1-10] symmetric tilt boundary", "method": "Plane-wave PAW DFT in our DFT code, at 0 K, without vibrations or spin–orbit coupling. The cell is a periodic bicrystal of 232 atoms, with two equivalent boundaries about 13 Å apart. r²SCAN relaxed its atoms (to 0.01 eV/Å, from a shaken start in place of the program's test for saddles) and its third vector, with the other two held at r²SCAN's bulk lattice. The boundary's energy is the bicrystal's excess over the perfect crystal, on the same k-points in the plane. The work of separation is the energy to part one boundary into two faces in the same repeat, so it has no plastic work and no larger reconstruction. The faces are as the cut leaves them, and may keep part of the boundary. r²SCAN relaxed the faces on a coarser mesh, and their energy is on the bicrystal's. The values in PBEsol and RPBE are single points on r²SCAN's structures, scaled evenly to each method's own bulk volume. The bicrystal's mesh has 26 k-points, a Gaussian smearing of 0.15 eV is extrapolated to none, and the smooth cutoff's middle is 570 eV in r²SCAN, 450 eV in PBEsol and 450 eV in RPBE. The search for lower electronic states was on for these energies.", "search": "Potentials only proposed the structures. 3,436 trials, many with annealing, varied the grains' slide and the boundary's number of atoms, in repeats of up to 2 coincidence cells, at the crystal's own composition. Most ran on the learned potential NEP89, and the learned potential PET-MAD ranked the best. The first two searches, which were independent, ended on the same energy. r²SCAN relaxed 8 candidates, and this is the lowest that ended soundly, or the simplest within 0.003 J/m² plus 0.7% of it. The cut is the weakest that the potential found among 149 flat and wavy ones.", "lab_check": "Our energies of conducting compounds' boundaries have no lab check, as we found no usable measurement.", "our_tests": "These are of samples from all our crystals. Of 62 boundaries searched again, about three times as long and from other seeds, 4 fell by 3 to 5% in energy and no other by over 1%. In 30, grains 1.7 times as thick changed the energy by 1.3% on average (at most 6.5%), and the excess volume by 0.03 Å (10% of its mean). Relaxing 13 again, with no symmetry and the program's own tolerances and test for saddles, left 12 within 0.5%, while one grain of the other transformed. On six, VASP's r²SCAN was within 3% of our DFT code's in the work of separation, and in the energy within 4%, or 0.003 J/m² for a twin of 0.02.", "doubts": ["Its work of separation is an upper bound, as a larger repeat or a further search may find a weaker cut."], "geometry": {"relation": "The upper grain is the lower one turned by 180° about the boundary's normal.", "disorientation_deg": 16.1, "lower_grain's_directions": {"x": "[1-10]", "y": "[1 1 -10]"}, "r²SCAN_lattice_constants_A": [2.994, 2.994, 2.994], "in_series": ["symmetric tilt about [1-10], at 163.9° (the tilt angle, which is 0° on (001))"]}, "boundary_energy_J_m2": {"r²SCAN": 1.328, "PBEsol": 1.31, "RPBE": 1.126}, "work_of_separation_J_m2": {"r²SCAN": 3.14, "PBEsol": 3.27, "RPBE": 2.55}, "agreement": "The methods agree on the sign of the boundary's energy, and span 15% of r²SCAN's value. The methods agree on the sign of the work of separation, and span 23% of r²SCAN's value.", "r²SCAN_form": {"about": "A bond joins unlike atoms within 3.24 Å, so any between like atoms go uncounted. An atom is disturbed if its nearest shells, of twelve or more atoms, lie, as a root mean square, over a tenth of the shortest bond from their places in either grain. A hole's radius is the distance from its middle to the nearest nucleus. Counts are for one boundary.", "excess_volume_A3_per_A2": 0.41, "repeat_in_coincidence_cells": 2, "repeat's_area_A2": 128.0, "the_boundary's_plane_is": "no mirror or glide plane", "disturbed_atoms_per_nm2": 39.1, "net_bonds_missing_per_nm2": 15.6, "bonds_cut_in_separation_per_nm2": 25.0, "shortest_distances_A": {"bicrystal": {"Al–Al": 2.51, "Al–Ir": 2.38, "Ir–Ir": 2.74}, "bulk": {"Al–Al": 2.99, "Al–Ir": 2.59, "Ir–Ir": 2.99}}, "roomiest_hole's_radius_A": {"bicrystal": 2.23, "bulk": 1.67}}, "r²SCAN_sites": {"about": "The 12 most disturbed of the boundary's unlike sites, and then the bulk's.", "columns": ["element", "height_over_the_boundary_A", "in_each_repeat", "bonds", "shortest_bond_A", "mean_bond_A", "voronoi_volume_A3", "bader_charge_e"], "rows": [["Ir", 0.11, 1, 6, 2.38, 2.6, 15.4, -2.16], ["Ir", 0.11, 1, 6, 2.38, 2.61, 15.4, -2.16], ["Al", 0.11, 1, 6, 2.63, 2.69, 16.7, 2.06], ["Al", 0.11, 1, 6, 2.38, 2.63, 15.0, 2.19], ["Al", 0.58, 1, 6, 2.41, 2.67, 15.7, 2.14], ["Al", -0.37, 1, 6, 2.41, 2.66, 15.7, 2.14], ["Al", 0.77, 1, 7, 2.57, 2.78, 16.7, 2.08], ["Al", -0.56, 1, 7, 2.58, 2.78, 16.7, 2.07], ["Al", 2.31, 1, 7, 2.42, 2.54, 13.8, 2.24], ["Al", -2.09, 1, 7, 2.43, 2.54, 13.8, 2.24], ["Ir", -2.29, 1, 7, 2.5, 2.57, 14.0, -2.45], ["Ir", 2.5, 1, 7, 2.5, 2.57, 14.0, -2.45], ["Ir", "bulk", null, 8, 2.59, 2.59, 13.4, -2.33], ["Al", "bulk", null, 8, 2.59, 2.59, 13.4, 2.33]]}, "r²SCAN_other_forms": [{"repeat_in_coincidence_cells": 2, "boundary_energy_J_m2": 1.37, "excess_volume_A3_per_A2": 0.42}, {"repeat_in_coincidence_cells": 2, "boundary_energy_J_m2": 1.42, "excess_volume_A3_per_A2": 0.38}], "r²SCAN_structure": {"about": "The relaxed bicrystal, in Cartesian Å. One boundary lies at z = 12.57, and the other at about 0.", "cell": [[8.467, 0.0, 0.0], [-2.117, 15.117, 0.0], [0.0, 0.0, 25.14]], "atoms": ["Ir 0.20 13.99 0.11", "Ir 4.02 14.00 0.11", "Al 6.35 14.52 0.11", "Al 2.11 12.10 0.11", "Al 4.90 11.68 0.58", "Al 5.42 1.77 0.77", "Ir 3.17 9.87 1.03", "Ir -1.09 9.78 1.07", "Al 5.27 8.34 1.12", "Al 1.04 8.36 1.12", "Ir 3.17 6.79 1.15", "Al 1.06 5.22 1.15", "Ir 7.41 6.76 1.15", "Al 5.29 5.23 1.16", "Ir 7.38 3.70 1.27", "Ir 3.18 3.76 1.29", "Al 1.03 2.22 1.45", "Ir 3.25 0.89 1.93", "Ir 7.46 0.76 1.99", "Al 3.16 14.53 2.31", "Al -0.92 14.52 2.32", "Ir 1.15 13.06 2.50", "Ir 5.36 13.10 2.53", "Al -1.01 11.67 2.60", "Al 3.19 11.62 2.74", "Ir 5.30 10.12 2.99", "Ir 1.05 10.10 2.99", "Al 3.17 8.60 3.12", "Al -1.05 8.57 3.16", "Ir 1.06 7.05 3.25", "Ir 5.29 7.07 3.25", "Al 7.40 5.54 3.33", "Al 3.17 5.55 3.34", "Ir 1.05 4.09 3.50", "Ir 5.29 4.11 3.53", "Al 7.38 2.63 3.68", "Al 3.19 2.64 3.70", "Ir 1.05 1.20 4.06", "Ir 5.28 1.19 4.09", "Al 1.07 14.83 4.30", "Al 5.28 14.85 4.33", "Ir -1.06 13.34 4.59", "Ir 3.17 13.33 4.62", "Al 1.05 11.87 4.79", "Al 5.30 11.88 4.79", "Ir -1.06 10.39 5.03", "Ir 3.18 10.39 5.05", "Al 1.06 8.90 5.16", "Al 5.29 8.90 5.17", "Ir 3.17 7.39 5.35", "Ir 7.41 7.38 5.36", "Al 5.29 5.89 5.48", "Al 1.06 5.89 5.50", "Ir 7.41 4.42 5.65", "Ir 3.16 4.42 5.65", "Al 5.29 2.96 5.87", "Al 1.05 2.96 5.88", "Ir 3.15 1.49 6.13", "Ir 7.41 1.49 6.14", "Al -1.06 15.12 6.39", "Al 3.16 15.12 6.39", "Ir 5.29 13.63 6.65", "Ir 1.04 13.63 6.65", "Al -1.06 12.16 6.91", "Al 3.17 12.15 6.91", "Ir 1.05 10.69 7.13", "Ir 5.29 10.70 7.14", "Al -1.07 9.22 7.28", "Al 3.17 9.23 7.31", "Ir 1.06 7.73 7.43", "Ir 5.29 7.73 7.44", "Al 7.41 6.22 7.62", "Al 3.17 6.22 7.62", "Ir 5.29 4.73 7.73", "Ir 1.05 4.72 7.75", "Al 7.41 3.24 8.00", "Al 3.17 3.24 8.00", "Ir 5.29 1.78 8.16", "Ir 1.06 1.78 8.19", "Al 7.40 0.27 8.46", "Al 3.18 0.28 8.49", "Ir 3.17 13.93 8.69", "Ir -1.07 13.92 8.72", "Al 1.07 12.48 9.08", "Al 5.26 12.49 9.10", "Ir 3.17 11.01 9.26", "Ir -1.06 11.03 9.28", "Al 1.06 9.57 9.45", "Al 5.29 9.58 9.45", "Ir -1.07 8.06 9.53", "Ir 3.18 8.05 9.53", "Al 1.06 6.55 9.62", "Al 5.29 6.52 9.66", "Ir 3.17 5.01 9.79", "Ir 7.41 5.00 9.80", "Al 5.31 3.49 10.04", "Al 1.10 3.45 10.18", "Ir 7.48 2.02 10.25", "Ir 3.27 2.05 10.28", "Al 1.19 0.60 10.46", "Al 5.28 0.59 10.48", "Ir 5.34 14.35 10.80", "Ir 1.14 14.22 10.85", "Al -1.08 12.89 11.33", "Ir 1.07 11.36 11.50", "Ir 5.26 11.41 11.51", "Al 3.17 9.88 11.62", "Ir 1.05 8.34 11.63", "Al -1.06 9.89 11.63", "Ir 5.29 8.34 11.63", "Al 3.16 6.75 11.66", "Al 7.39 6.78 11.66", "Ir 1.02 5.33 11.71", "Ir 5.29 5.25 11.75", "Al 3.30 13.34 12.01", "Al 7.03 3.45 12.20", "Ir 6.15 1.13 12.68", "Ir 2.33 1.12 12.68", "Al 0.00 0.60 12.68", "Al 4.24 3.02 12.68", "Al 1.45 3.44 13.15", "Al 0.93 13.35 13.34", "Ir 3.18 5.25 13.60", "Ir 7.44 5.34 13.64", "Al 1.08 6.78 13.69", "Al 5.31 6.76 13.69", "Ir 3.18 8.33 13.72", "Al 5.30 9.89 13.72", "Ir -1.06 8.36 13.72", "Al 1.06 9.89 13.73", "Ir -1.03 11.41 13.84", "Ir 3.17 11.36 13.86", "Al 5.32 12.89 14.02", "Ir 3.10 14.22 14.50", "Ir -1.11 14.35 14.56", "Al 3.19 0.59 14.88", "Al 7.27 0.60 14.89", "Ir 5.20 2.06 15.07", "Ir 0.99 2.02 15.10", "Al 7.36 3.45 15.17", "Al 3.16 3.49 15.31", "Ir 1.05 5.00 15.56", "Ir 5.30 5.02 15.56", "Al 3.18 6.52 15.69", "Al 7.40 6.55 15.73", "Ir 5.29 8.07 15.82", "Ir 1.06 8.05 15.82", "Al -1.05 9.58 15.90", "Al 3.18 9.57 15.91", "Ir 5.30 11.03 16.07", "Ir 1.07 11.00 16.10", "Al -1.03 12.49 16.25", "Al 3.16 12.48 16.27", "Ir 5.30 13.92 16.63", "Ir 1.07 13.92 16.66", "Al 5.28 0.28 16.87", "Al 1.07 0.27 16.90", "Ir 7.41 1.78 17.16", "Ir 3.18 1.78 17.19", "Al 5.30 3.25 17.36", "Al 1.05 3.24 17.36", "Ir 7.41 4.72 17.60", "Ir 3.17 4.73 17.62", "Al 5.29 6.22 17.73", "Al 1.06 6.22 17.74", "Ir 3.18 7.73 17.92", "Ir -1.06 7.73 17.93", "Al 1.06 9.23 18.05", "Al 5.29 9.22 18.07", "Ir -1.06 10.70 18.22", "Ir 3.19 10.69 18.22", "Al 1.07 12.15 18.44", "Al 5.30 12.16 18.45", "Ir 3.20 13.63 18.70", "Ir -1.06 13.63 18.71", "Al 7.41 0.00 18.96", "Al 3.19 0.00 18.96", "Ir 1.06 1.49 19.22", "Ir 5.31 1.49 19.22", "Al 7.41 2.96 19.48", "Al 3.18 2.96 19.48", "Ir 5.30 4.42 19.70", "Ir 1.06 4.42 19.71", "Al 7.42 5.89 19.85", "Al 3.18 5.89 19.88", "Ir 5.29 7.38 20.00", "Ir 1.06 7.39 20.01", "Al -1.06 8.90 20.19", "Al 3.18 8.90 20.19", "Ir 1.06 10.39 20.30", "Ir 5.30 10.39 20.32", "Al -1.06 11.88 20.57", "Al 3.18 11.87 20.57", "Ir 1.06 13.33 20.73", "Ir 5.29 13.34 20.76", "Al -1.05 14.85 21.03", "Al 3.17 14.83 21.06", "Ir 3.18 1.19 21.26", "Ir 7.42 1.20 21.29", "Al 5.28 2.64 21.65", "Al 1.09 2.63 21.67", "Ir 3.18 4.11 21.83", "Ir 7.42 4.09 21.85", "Al 5.29 5.55 22.02", "Al 1.07 5.54 22.02", "Ir 7.42 7.06 22.10", "Ir 3.17 7.06 22.10", "Al 5.29 8.57 22.19", "Al 1.06 8.60 22.23", "Ir 3.18 10.10 22.36", "Ir -1.06 10.11 22.37", "Al 1.05 11.62 22.61", "Al 5.25 11.67 22.75", "Ir -1.13 13.10 22.82", "Ir 3.08 13.06 22.85", "Al 5.16 14.52 23.03", "Al 1.07 14.53 23.05", "Ir 1.01 0.76 23.37", "Ir 5.21 0.89 23.42", "Al 7.43 2.23 23.90", "Ir 5.28 3.75 24.07", "Ir 1.09 3.71 24.08", "Al 3.18 5.23 24.19", "Ir 5.30 6.77 24.20", "Al 7.41 5.22 24.20", "Ir 1.06 6.78 24.20", "Al 3.19 8.36 24.23", "Al -1.04 8.34 24.23", "Ir 5.33 9.79 24.28", "Ir 1.06 9.87 24.32", "Al 3.05 1.78 24.58", "Al -0.68 11.66 24.77"]}, "run_times": ["search for the boundary's low forms, on the learned potential NEP89 (in LAMMPS) and the learned potential PET-MAD, 4 runs: 1,276 to 1,762 s each on 16 vCPUs (AMD EPYC, Intel Xeon).", "r²SCAN relaxation of the bulk, in our DFT code (2 atoms): 16 s on 16 vCPUs (AMD EPYC).", "r²SCAN relaxation of one form of the boundary, with single points of it and of the perfect crystal, in our DFT code, 4 runs (232 to 252 atoms): 514 to 1,425 s each on 32 vCPUs (AMD EPYC, Intel Xeon).", "r²SCAN relaxation of one form of the boundary, with single points of it and of the perfect crystal, in our DFT code, 4 runs (116 to 120 atoms): 553 to 1,094 s each on 16 vCPUs (AMD EPYC, Intel Xeon).", "r²SCAN single points of the bicrystal and the perfect crystal, in our DFT code, 3 runs (232 to 252 atoms): 2,274 to 3,247 s each on 32 vCPUs (AMD EPYC).", "search for the weakest cut, on the learned potential PET-MAD (232 atoms): 393 s on 16 vCPUs (AMD EPYC).", "r²SCAN relaxation and single point of the cleaved cell, in our DFT code, in which at least one calculation stopped for want of memory (232 atoms): 1,238 s on 32 vCPUs (Intel Xeon).", "r²SCAN relaxation and single point of the cleaved cell, in our DFT code (232 atoms): 1,831 s on 32 vCPUs (AMD EPYC).", "PBEsol relaxation of the bulk, in our DFT code (2 atoms): 14 s on 16 vCPUs (AMD EPYC).", "PBEsol single points of the bicrystal and the perfect crystal, in our DFT code (232 atoms): 1,109 s on 32 vCPUs (Intel Xeon).", "PBEsol single point of the cleaved cell, in our DFT code (232 atoms): 992 s on 32 vCPUs (Intel Xeon).", "RPBE relaxation of the bulk, in our DFT code (2 atoms): 12 s on 16 vCPUs (AMD EPYC).", "RPBE single points of the bicrystal and the perfect crystal, in our DFT code (232 atoms): 913 s on 32 vCPUs (AMD EPYC).", "RPBE single point of the cleaved cell, in our DFT code (232 atoms): 603 s on 32 vCPUs (AMD EPYC).", "r²SCAN single points of the bicrystal and the perfect crystal, in our DFT code, in which at least one calculation stopped for want of memory: 1,809 s on 32 vCPUs (Intel Xeon)."]}